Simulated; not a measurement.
{"material": "Cmce BaSiN₂(010) on Pnna BiNbO₄(010)", "family": "junctions of semiconductors and insulators", "design": {"substrate": "BiNbO4", "film": "BaSiN2", "fit": 1}, "method": "One abrupt interface between two stoichiometric slabs in vacuum, at 0 K, with the film strained to the substrate. Indices are on the axes of each space group's standard setting. Each crystal was relaxed beforehand in r²SCAN+rVV10 in VASP. The learned potential PET-MAD ranked its faces and endings, and with D3 chose the arrangement, and but for magnetic metals and some other magnets set the film's thinning and inner displacements and each slab's far face, which DFT holds as they are. r²SCAN+rVV10 in our DFT code (PAW, 480 eV, dipole correction) relaxed up to 6 Å on each side of the interface, and the same atoms of each slab alone, for up to three pairs of endings. The values are those of the pair with the highest work of separation less the cost of its two cuts, which is the potential's less what the bare slabs gain in DFT. Band edges are those of the unstrained bulk crystals in HSE06, plus any spin–orbit shift from r²SCAN in VASP, lined up by the atoms' potentials in each slab's middle, and followed to the interface along any field there.", "check_against_measurements": {"summary": "The valence offsets were compared with published measurements on 103 pairs, whatever face was measured, and the conduction offsets on 40, many of them derived from measured gaps. They were 0.91 and 0.93 eV off (root mean square). Half of the valence offsets were within 0.38 eV, but 19 missed by over 1 eV, and the worst by 3.9 eV. Sorted afterwards, those with a face that is said to be made neutral by a partly filled plane, or with a warning of a field, did no better than predicting no change, and those with a gap of over 6 eV were about 1.2 eV off. The work and the dipole are unchecked. About a fifth of the library was added after this comparison: most of its magnets, ordered alloys and semimetals, every crystal of over 24 atoms, and those with Pr, Nd or a noble gas.", "properties": {"valence offset": {"bar": "missed, with a mean error in a change of 0.92 eV, against a bar of 0.35 and 1.76 for predicting no change", "least_change_taken_as_resolved": "0.95 eV"}, "conduction offset": {"bar": "missed, with a mean error in a change of 0.70 eV, against a bar of 0.35 and 1.42 for predicting no change", "least_change_taken_as_resolved": "0.95 eV"}}}, "warnings": ["Nothing tests how far the two crystals would react in time, or whether this interface could be grown. Other faces, endings or oxygen contents can give very different values."], "caution": "Some of these results are doubtful; see the notes after them.", "substrate": {"formula": "BiNbO4", "space_group": "Pnna", "lattice_lengths_A": [5.681, 11.672, 4.98], "face": "(010)", "cells_in_the_ending": 1, "outer_planes_before_relaxing": "Bi, O₂ at 1.2 Å, O₂ at 2.2 Å, Nb₂ at 2.9 Å (the cut goes through a plane of Bi₂, and leaves it partly filled, with Bi)", "on_the_relaxed_bare_face": "each element's outermost atom lies at a depth of 0.0 Å for Bi, 0.5 Å for O and 2.1 Å for Nb", "hse06_gap_eV": 4.14, "r2scan_rvv10_gap_without_spin_orbit_coupling_eV": 3.42, "spin_orbit_coupling_included": true, "bare_ionisation_energy_eV": 5.99, "bare_electron_affinity_eV": 1.85}, "film": {"formula": "BaSiN2", "space_group": "Cmce", "lattice_lengths_A": [5.599, 11.371, 7.574], "face": "(010)", "cells_in_the_ending": 1, "outer_planes_before_relaxing": "Ba₂, N₄ at 0.7 Å, Si₂ at 1.3 Å, Si₂ at 2.4 Å", "on_the_relaxed_bare_face": "each element's outermost atom lies at a depth of 0.0 Å for Ba, 0.6 Å for N and 1.2 Å for Si", "note": "The lattice lengths are the unstrained crystal's, and the bare levels the strained film's.", "hse06_gap_eV": 4.14, "r2scan_rvv10_gap_without_spin_orbit_coupling_eV": 3.4, "spin_orbit_coupling_included": true, "bare_ionisation_energy_eV": 2.27, "bare_electron_affinity_eV": -1.87}, "fit": "2 cells of BaSiN₂(010) on 3 of BiNbO₄(010), with [100] along [100], in 84.9 Å² and 272 atoms; the film is strained by +1.5% and −1.4% in the plane and +0.3% along its normal", "values": {"valence_offset_eV": 1.97, "conduction_offset_eV": 1.96, "work_of_separation_J_per_m2": 1.05, "shortest_distance_across_A": 2.17, "interface_dipole_eV": -1.75, "alignment": "staggered (type II), with the lower conduction edge in BiNbO₄ and the higher valence edge in BaSiN₂"}, "standard_errors": {}, "definitions": {"valence_offset_eV": "The film's valence edge less the substrate's.", "conduction_offset_eV": "The film's conduction edge less the substrate's.", "work_of_separation_J_per_m2": "The energy to part the interface into two relaxed slabs, with the film still strained.", "shortest_distance_across_A": "The shortest distance between an atom of the substrate and one of the film.", "interface_dipole_eV": "How far joining raises the film's levels against the substrate's, from where a common vacuum level puts them."}, "search": ["the learned potential PET-MAD, with D3's dispersion, relaxed 32 placings, and has a work of separation of 1.07 J/m² for this one", "BiNbO₄ ends, before relaxing and in one cell of its face, in Bi, O₂ at 1.2 Å, O₂ at 2.2 Å, Nb₂ at 2.9 Å (the cut goes through a plane of Bi₂, and leaves it partly filled, with Bi)", "BaSiN₂ ends, before relaxing and in one cell of its face, in Ba₂, N₄ at 0.7 Å, Si₂ at 1.3 Å, Si₂ at 2.4 Å"], "other_endings": [], "bonding": "shortest distance across 2.17 Å (N–Bi, the film's atom first); contacts within 1.17 times their covalent radii and 0.7 Å of both atoms' shortest: N–Bi 4.7 per nm² at 2.17–2.46 Å, Ba–O 20.0 per nm² at 2.53–3.08 Å, Si–Bi 1.2 per nm² at 2.90 Å, Ba–Bi 1.2 per nm² at 3.17 Å", "structure": {"cell_A": [[0.0, 5.681, 0.0], [-14.939, 0.0, 0.0], [0.0, 0.0, 60.48]], "symbols": "Bi O O O O Nb Nb O O O O Bi Bi O O O O Nb Nb O O O O Bi Bi O O O O Nb Nb O O O O Bi Bi O O O O Nb Nb O O O O Bi Bi O O O O Nb Nb O O O O Bi Bi O O O O Nb Nb O O O O Bi Bi O O O O Nb Nb O O O O Bi Bi O O O O Nb Nb O O O O Bi Bi O O O O Nb Nb O O O O Bi Bi O O O O Nb Nb O O O O Bi Bi O O O O Nb Nb O O O O Bi Bi O O O O Nb Nb O O O O Bi Ba Ba N N N N Si Si Si Si N N N N Ba Ba Ba Ba N N N N Si Si Si Si N N N N Ba Ba Ba Ba N N N N Si Si Si Si N N N N Ba Ba Ba Ba N N N N Si Si Si Si N N N N Ba Ba Ba Ba N N N N Si Si Si Si N N N N Ba Ba Ba Ba N N N N Si Si Si Si N N N N Ba Ba Ba Ba N N N N Si Si Si Si N N N N Ba Ba Ba Ba N N N N Si Si Si Si N N N N Ba Ba", "substrate_atoms": 144, "positions_from_the_learned_potential_A": [[-6.38, 4.16, 7.84], [-9.67, 5.04, 8.56], [-5.59, 2.34, 8.41], [-7.5, 0.7, 9.62], [-7.37, 3.71, 9.63], [-6.25, 1.89, 10.18], [-8.84, 4.85, 10.3], [-9.97, 0.7, 10.96], [-4.91, 3.49, 10.94], [-7.92, 5.19, 12.05], [-7.07, 2.36, 11.95], [-6.35, 4.26, 13.15], [-8.59, 1.42, 13.15], [-7.05, 0.47, 14.3], [-7.89, 3.31, 14.3], [-5.0, 4.88, 15.39], [-9.93, 2.04, 15.39], [-8.71, 3.7, 16.06], [-6.22, 0.86, 16.06], [-7.44, 4.88, 16.73], [-7.49, 2.04, 16.73], [-5.4, 0.47, 17.83], [-9.54, 3.31, 17.83], [-6.1, 4.26, 18.98], [-8.84, 1.42, 18.98], [-9.54, 5.21, 20.14], [-5.4, 2.37, 20.14], [-7.49, 0.8, 21.23], [-7.44, 3.64, 21.23], [-6.22, 1.98, 21.9], [-8.71, 4.82, 21.9], [-9.93, 0.8, 22.57], [-5.0, 3.64, 22.57], [-7.89, 5.21, 23.66], [-7.05, 2.37, 23.66], [-6.35, 4.26, 24.82], [-8.59, 1.42, 24.82], [-6.95, 0.54, 25.93], [-8.01, 3.41, 25.9], [-5.31, 4.53, 27.29], [-9.63, 1.74, 27.15], [-8.72, 3.59, 27.8], [-6.21, 0.75, 27.78], [-7.74, 5.08, 28.26], [-7.17, 2.27, 28.2], [-5.71, 0.39, 29.61], [-9.21, 3.21, 29.57], [-8.92, 1.13, 31.08], [-1.4, 4.16, 7.84], [-4.69, 5.04, 8.56], [-0.61, 2.34, 8.41], [-2.52, 0.7, 9.62], [-2.39, 3.71, 9.63], [-1.27, 1.89, 10.18], [-3.86, 4.85, 10.3], [-5.0, 0.7, 10.96], [-14.87, 3.49, 10.94], [-2.94, 5.19, 12.05], [-2.09, 2.36, 11.95], [-1.37, 4.26, 13.15], [-3.61, 1.42, 13.15], [-2.07, 0.47, 14.3], [-2.91, 3.31, 14.3], [-0.02, 4.88, 15.39], [-4.96, 2.04, 15.39], [-3.73, 3.7, 16.06], [-1.24, 0.86, 16.06], [-2.47, 4.88, 16.73], [-2.51, 2.04, 16.73], [-0.42, 0.47, 17.83], [-4.56, 3.31, 17.83], [-1.12, 4.26, 18.98], [-3.86, 1.42, 18.98], [-4.56, 5.21, 20.14], [-0.42, 2.37, 20.14], [-2.51, 0.8, 21.23], [-2.47, 3.64, 21.23], [-1.24, 1.98, 21.9], [-3.73, 4.82, 21.9], [-4.96, 0.8, 22.57], [-0.02, 3.64, 22.57], [-2.91, 5.21, 23.66], [-2.07, 2.37, 23.66], [-1.37, 4.26, 24.82], [-3.61, 1.42, 24.82], [-1.94, 0.56, 25.91], [-3.02, 3.4, 25.95], [-0.31, 4.55, 27.25], [-4.65, 1.7, 27.18], [-3.85, 3.5, 27.78], [-1.34, 0.74, 27.78], [-2.77, 5.05, 28.29], [-2.16, 2.27, 28.28], [-0.56, 0.47, 29.6], [-4.22, 2.96, 29.65], [-4.03, 1.0, 30.87], [-11.36, 4.16, 7.84], [-14.65, 5.04, 8.56], [-10.57, 2.34, 8.41], [-12.48, 0.7, 9.62], [-12.35, 3.71, 9.63], [-11.23, 1.89, 10.18], [-13.82, 4.85, 10.3], [-0.02, 0.7, 10.96], [-9.89, 3.49, 10.94], [-12.9, 5.19, 12.05], [-12.05, 2.36, 11.95], [-11.33, 4.26, 13.15], [-13.57, 1.42, 13.15], [-12.03, 0.47, 14.3], [-12.87, 3.31, 14.3], [-9.98, 4.88, 15.39], [-14.91, 2.04, 15.39], [-13.69, 3.7, 16.06], [-11.2, 0.86, 16.06], [-12.42, 4.88, 16.73], [-12.47, 2.04, 16.73], [-10.38, 0.47, 17.83], [-14.52, 3.31, 17.83], [-11.08, 4.26, 18.98], [-13.82, 1.42, 18.98], [-14.52, 5.21, 20.14], [-10.38, 2.37, 20.14], [-12.47, 0.8, 21.23], [-12.42, 3.64, 21.23], [-11.2, 1.98, 21.9], [-13.69, 4.82, 21.9], [-14.91, 0.8, 22.57], [-9.98, 3.64, 22.57], [-12.87, 5.21, 23.66], [-12.03, 2.37, 23.66], [-11.33, 4.26, 24.82], [-13.57, 1.42, 24.82], [-11.93, 0.55, 25.96], [-12.95, 3.38, 25.97], [-10.31, 4.56, 27.22], [-14.62, 1.69, 27.25], [-13.83, 3.5, 27.74], [-10.98, 0.66, 27.72], [-12.73, 5.04, 28.38], [-12.17, 2.11, 28.33], [-10.54, 0.45, 29.67], [-14.23, 3.07, 29.62], [-13.39, 0.96, 29.75], [-14.33, 5.11, 52.63], [-11.33, 2.27, 52.64], [-11.64, 5.11, 51.92], [-14.03, 2.27, 51.92], [-9.1, 3.69, 51.84], [-9.1, 0.85, 51.84], [-9.95, 5.11, 51.36], [-8.25, 2.27, 51.36], [-12.04, 5.11, 50.19], [-13.63, 2.27, 50.19], [-12.84, 0.85, 49.62], [-12.83, 3.69, 49.63], [-10.37, 5.11, 49.62], [-7.83, 2.27, 49.62], [-7.75, 5.11, 48.89], [-10.45, 2.28, 48.89], [-14.21, 2.26, 46.95], [-11.47, 5.13, 46.95], [-11.59, 2.27, 46.22], [-14.09, 5.11, 46.22], [-9.1, 0.85, 46.18], [-9.11, 3.69, 46.18], [-9.92, 2.27, 45.63], [-8.29, 5.11, 45.63], [-12.03, 2.27, 44.5], [-13.65, 5.11, 44.5], [-12.84, 3.69, 43.96], [-12.84, 0.85, 43.96], [-10.36, 2.27, 43.91], [-7.85, 5.1, 43.91], [-7.74, 2.28, 43.18], [-10.47, 5.1, 43.18], [-14.21, 5.1, 41.25], [-11.47, 2.29, 41.25], [-11.59, 5.11, 40.52], [-14.09, 2.27, 40.52], [-9.1, 3.69, 40.47], [-9.11, 0.85, 40.47], [-9.92, 5.11, 39.93], [-8.29, 2.27, 39.93], [-12.03, 5.11, 38.8], [-13.65, 2.27, 38.8], [-12.84, 0.85, 38.25], [-12.84, 3.69, 38.26], [-10.36, 5.11, 38.21], [-7.85, 2.26, 38.21], [-7.74, 5.12, 37.48], [-10.47, 2.26, 37.48], [-14.16, 2.23, 35.61], [-11.4, 5.05, 35.42], [-11.47, 2.14, 34.81], [-14.13, 4.98, 34.89], [-9.05, 0.84, 34.9], [-9.02, 3.69, 34.69], [-9.8, 2.22, 34.24], [-8.28, 5.17, 34.19], [-11.99, 1.9, 33.15], [-13.67, 4.76, 33.17], [-13.0, 3.22, 32.76], [-12.69, 0.41, 32.67], [-10.29, 2.04, 32.52], [-7.85, 5.33, 32.48], [-6.62, 3.72, 30.41], [-11.44, 3.87, 30.59], [-6.86, 5.11, 52.63], [-3.86, 2.27, 52.64], [-4.17, 5.11, 51.92], [-6.56, 2.27, 51.92], [-1.63, 3.69, 51.84], [-1.63, 0.85, 51.84], [-2.48, 5.11, 51.36], [-0.78, 2.27, 51.36], [-4.57, 5.11, 50.19], [-6.16, 2.27, 50.19], [-5.37, 0.85, 49.62], [-5.36, 3.69, 49.63], [-2.9, 5.11, 49.62], [-0.36, 2.27, 49.62], [-0.28, 5.11, 48.89], [-2.98, 2.28, 48.89], [-6.74, 2.26, 46.95], [-4.0, 5.13, 46.95], [-4.12, 2.27, 46.22], [-6.62, 5.11, 46.22], [-1.64, 0.85, 46.18], [-1.64, 3.69, 46.18], [-2.45, 2.27, 45.63], [-0.82, 5.11, 45.63], [-4.56, 2.27, 44.5], [-6.18, 5.11, 44.5], [-5.37, 3.69, 43.96], [-5.37, 0.85, 43.96], [-2.89, 2.27, 43.91], [-0.38, 5.1, 43.91], [-0.27, 2.28, 43.18], [-3.0, 5.1, 43.18], [-6.74, 5.1, 41.25], [-4.0, 2.29, 41.25], [-4.12, 5.11, 40.52], [-6.62, 2.27, 40.52], [-1.64, 3.69, 40.47], [-1.64, 0.85, 40.47], [-2.45, 5.11, 39.93], [-0.82, 2.27, 39.93], [-4.56, 5.11, 38.8], [-6.18, 2.27, 38.8], [-5.37, 0.85, 38.25], [-5.37, 3.69, 38.26], [-2.89, 5.11, 38.21], [-0.38, 2.26, 38.21], [-0.27, 5.12, 37.48], [-3.0, 2.26, 37.48], [-6.77, 2.33, 35.53], [-3.99, 5.15, 35.48], [-4.17, 2.43, 34.78], [-6.59, 5.33, 34.72], [-1.66, 0.81, 34.7], [-1.65, 3.6, 34.93], [-2.49, 2.26, 34.26], [-0.87, 4.98, 34.27], [-4.53, 2.8, 33.09], [-6.16, 5.57, 33.04], [-4.99, 4.38, 32.6], [-5.57, 1.49, 32.42], [-2.9, 2.41, 32.52], [-0.38, 4.84, 32.6], [-0.27, 1.79, 32.24], [-1.75, 4.01, 30.43]], "relaxed_positions_A": [[-6.38, 4.16, 7.84], [-9.67, 5.04, 8.56], [-5.59, 2.34, 8.41], [-7.5, 0.7, 9.62], [-7.37, 3.71, 9.63], [-6.25, 1.89, 10.18], [-8.84, 4.85, 10.3], [-9.97, 0.7, 10.96], [-4.91, 3.49, 10.94], [-7.92, 5.19, 12.05], [-7.07, 2.36, 11.95], [-6.35, 4.26, 13.15], [-8.59, 1.42, 13.15], [-7.05, 0.47, 14.3], [-7.89, 3.31, 14.3], [-5.0, 4.88, 15.39], [-9.93, 2.04, 15.39], [-8.71, 3.7, 16.06], [-6.22, 0.86, 16.06], [-7.44, 4.88, 16.73], [-7.49, 2.04, 16.73], [-5.4, 0.47, 17.83], [-9.54, 3.31, 17.83], [-6.1, 4.26, 18.98], [-8.84, 1.42, 18.98], [-9.54, 5.21, 20.14], [-5.4, 2.37, 20.14], [-7.49, 0.8, 21.23], [-7.44, 3.64, 21.23], [-6.22, 1.98, 21.9], [-8.71, 4.82, 21.9], [-9.93, 0.8, 22.57], [-5.0, 3.64, 22.57], [-7.89, 5.21, 23.66], [-7.05, 2.37, 23.66], [-6.35, 4.26, 24.82], [-8.59, 1.42, 24.82], [-6.94, 0.54, 25.91], [-8.02, 3.4, 25.87], [-5.3, 4.52, 27.28], [-9.65, 1.74, 27.14], [-8.73, 3.58, 27.79], [-6.21, 0.74, 27.79], [-7.74, 5.07, 28.25], [-7.18, 2.26, 28.18], [-5.71, 0.39, 29.6], [-9.23, 3.22, 29.55], [-8.92, 1.15, 31.1], [-1.4, 4.16, 7.84], [-4.69, 5.04, 8.56], [-0.61, 2.34, 8.41], [-2.52, 0.7, 9.62], [-2.39, 3.71, 9.63], [-1.27, 1.89, 10.18], [-3.86, 4.85, 10.3], [-5.0, 0.7, 10.96], [-14.87, 3.49, 10.94], [-2.94, 5.19, 12.05], [-2.09, 2.36, 11.95], [-1.37, 4.26, 13.15], [-3.61, 1.42, 13.15], [-2.07, 0.47, 14.3], [-2.91, 3.31, 14.3], [-0.02, 4.88, 15.39], [-4.96, 2.04, 15.39], [-3.73, 3.7, 16.06], [-1.24, 0.86, 16.06], [-2.47, 4.88, 16.73], [-2.51, 2.04, 16.73], [-0.42, 0.47, 17.83], [-4.56, 3.31, 17.83], [-1.12, 4.26, 18.98], [-3.86, 1.42, 18.98], [-4.56, 5.21, 20.14], [-0.42, 2.37, 20.14], [-2.51, 0.8, 21.23], [-2.47, 3.64, 21.23], [-1.24, 1.98, 21.9], [-3.73, 4.82, 21.9], [-4.96, 0.8, 22.57], [-0.02, 3.64, 22.57], [-2.91, 5.21, 23.66], [-2.07, 2.37, 23.66], [-1.37, 4.26, 24.82], [-3.61, 1.42, 24.82], [-1.95, 0.55, 25.9], [-3.01, 3.38, 25.94], [-0.29, 4.55, 27.24], [-4.66, 1.69, 27.16], [-3.85, 3.48, 27.77], [-1.34, 0.73, 27.77], [-2.77, 5.04, 28.29], [-2.17, 2.26, 28.27], [-0.55, 0.46, 29.58], [-4.22, 2.95, 29.63], [-4.03, 0.97, 30.89], [-11.36, 4.16, 7.84], [-14.65, 5.04, 8.56], [-10.57, 2.34, 8.41], [-12.48, 0.7, 9.62], [-12.35, 3.71, 9.63], [-11.23, 1.89, 10.18], [-13.82, 4.85, 10.3], [-0.02, 0.7, 10.96], [-9.89, 3.49, 10.94], [-12.9, 5.19, 12.05], [-12.05, 2.36, 11.95], [-11.33, 4.26, 13.15], [-13.57, 1.42, 13.15], [-12.03, 0.47, 14.3], [-12.87, 3.31, 14.3], [-9.98, 4.88, 15.39], [-14.91, 2.04, 15.39], [-13.69, 3.7, 16.06], [-11.2, 0.86, 16.06], [-12.42, 4.88, 16.73], [-12.47, 2.04, 16.73], [-10.38, 0.47, 17.83], [-14.52, 3.31, 17.83], [-11.08, 4.26, 18.98], [-13.82, 1.42, 18.98], [-14.52, 5.21, 20.14], [-10.38, 2.37, 20.14], [-12.47, 0.8, 21.23], [-12.42, 3.64, 21.23], [-11.2, 1.98, 21.9], [-13.69, 4.82, 21.9], [-14.91, 0.8, 22.57], [-9.98, 3.64, 22.57], [-12.87, 5.21, 23.66], [-12.03, 2.37, 23.66], [-11.33, 4.26, 24.82], [-13.57, 1.42, 24.82], [-11.92, 0.55, 25.95], [-12.94, 3.37, 25.96], [-10.31, 4.55, 27.19], [-14.64, 1.69, 27.22], [-13.82, 3.48, 27.74], [-10.98, 0.64, 27.73], [-12.72, 5.02, 28.39], [-12.19, 2.08, 28.33], [-10.51, 0.44, 29.67], [-14.24, 3.05, 29.62], [-13.4, 0.92, 29.78], [-14.32, 5.12, 52.64], [-11.32, 2.28, 52.65], [-11.63, 5.12, 51.93], [-14.02, 2.28, 51.93], [-9.09, 3.7, 51.85], [-9.09, 0.86, 51.85], [-9.94, 5.12, 51.37], [-8.24, 2.28, 51.37], [-12.03, 5.12, 50.2], [-13.62, 2.28, 50.2], [-12.83, 0.86, 49.63], [-12.82, 3.7, 49.64], [-10.36, 5.12, 49.63], [-7.82, 2.28, 49.63], [-7.74, 5.12, 48.9], [-10.44, 2.28, 48.9], [-14.2, 2.27, 46.96], [-11.46, 5.13, 46.96], [-11.58, 2.28, 46.23], [-14.08, 5.12, 46.23], [-9.1, 0.86, 46.19], [-9.1, 3.7, 46.19], [-9.91, 2.28, 45.64], [-8.28, 5.12, 45.64], [-12.02, 2.28, 44.51], [-13.64, 5.12, 44.51], [-12.83, 3.7, 43.97], [-12.83, 0.86, 43.97], [-10.35, 2.28, 43.92], [-7.84, 5.11, 43.92], [-7.73, 2.29, 43.19], [-10.46, 5.11, 43.19], [-14.2, 5.11, 41.26], [-11.46, 2.29, 41.26], [-11.58, 5.12, 40.53], [-14.08, 2.28, 40.53], [-9.1, 3.7, 40.48], [-9.1, 0.86, 40.48], [-9.91, 5.12, 39.94], [-8.28, 2.28, 39.94], [-12.02, 5.12, 38.81], [-13.64, 2.28, 38.81], [-12.83, 0.86, 38.26], [-12.83, 3.7, 38.27], [-10.35, 5.12, 38.22], [-7.84, 2.27, 38.22], [-7.73, 5.13, 37.49], [-10.46, 2.27, 37.49], [-14.17, 2.24, 35.64], [-11.4, 5.05, 35.46], [-11.47, 2.14, 34.82], [-14.12, 4.99, 34.89], [-9.04, 0.84, 34.9], [-9.02, 3.69, 34.7], [-9.81, 2.22, 34.25], [-8.28, 5.16, 34.19], [-11.99, 1.9, 33.17], [-13.65, 4.77, 33.18], [-13.0, 3.22, 32.76], [-12.66, 0.41, 32.67], [-10.29, 2.05, 32.52], [-7.86, 5.31, 32.47], [-6.61, 3.7, 30.41], [-11.44, 3.87, 30.62], [-6.85, 5.12, 52.64], [-3.85, 2.28, 52.65], [-4.16, 5.12, 51.93], [-6.55, 2.28, 51.93], [-1.62, 3.7, 51.85], [-1.62, 0.86, 51.85], [-2.47, 5.12, 51.37], [-0.77, 2.28, 51.37], [-4.56, 5.12, 50.2], [-6.15, 2.28, 50.2], [-5.36, 0.86, 49.63], [-5.35, 3.7, 49.64], [-2.89, 5.12, 49.63], [-0.36, 2.28, 49.63], [-0.27, 5.12, 48.9], [-2.97, 2.28, 48.9], [-6.73, 2.27, 46.96], [-3.99, 5.13, 46.96], [-4.11, 2.28, 46.23], [-6.61, 5.12, 46.23], [-1.63, 0.86, 46.19], [-1.63, 3.7, 46.19], [-2.44, 2.28, 45.64], [-0.81, 5.12, 45.64], [-4.55, 2.28, 44.51], [-6.17, 5.12, 44.51], [-5.36, 3.7, 43.97], [-5.36, 0.86, 43.97], [-2.88, 2.28, 43.92], [-0.37, 5.11, 43.92], [-0.26, 2.29, 43.19], [-3.0, 5.11, 43.19], [-6.73, 5.11, 41.26], [-3.99, 2.29, 41.26], [-4.11, 5.12, 40.53], [-6.61, 2.28, 40.53], [-1.63, 3.7, 40.48], [-1.63, 0.86, 40.48], [-2.44, 5.12, 39.94], [-0.81, 2.28, 39.94], [-4.55, 5.12, 38.81], [-6.17, 2.28, 38.81], [-5.36, 0.86, 38.26], [-5.36, 3.7, 38.27], [-2.88, 5.12, 38.22], [-0.37, 2.27, 38.22], [-0.26, 5.13, 37.49], [-3.0, 2.27, 37.49], [-6.77, 2.32, 35.54], [-3.98, 5.15, 35.51], [-4.17, 2.44, 34.78], [-6.59, 5.32, 34.71], [-1.65, 0.81, 34.69], [-1.64, 3.6, 34.93], [-2.49, 2.27, 34.27], [-0.86, 4.99, 34.27], [-4.52, 2.81, 33.09], [-6.16, 5.57, 33.04], [-4.99, 4.4, 32.58], [-5.56, 1.5, 32.41], [-2.9, 2.42, 32.52], [-0.37, 4.85, 32.6], [-0.26, 1.8, 32.24], [-1.74, 3.99, 30.43]], "largest_force_eV_per_A": 0.028}, "notes_on_the_results": {"known_limit": "Our DFT code often warns that a k-mesh, which is shifted off Γ, lacks the crystal's symmetry. For 107 bulk crystals with that warning, the HSE06 gaps were within 0.1 eV of VASP's. Its effect on the slabs is untested. BiNbO₄'s gap here, which adds spin–orbit shifts from r²SCAN in VASP to HSE06's edges at a set of k-points, is probably wider than HSE06's own. ", "warnings": ["BiNbO₄'s bare levels, and so the dipole, are those of its partly filled plane, and may be far from a real surface's. So may the line-up, where the crystals hardly bond.", "Alone, the slab of BaSiN₂ has states deep in its gap, as a face that isn't fully reconstructed does. Its bare levels, the dipole and the work may therefore be far from a real surface's, and so may the line-up where the crystals hardly bond.", "The joined cell has rearranged, moving an atom of Ba in BaSiN₂ by 2.3 Å, and another search could end elsewhere.", "The crystals have begun to react or mix, and the values include that. These atoms have lost at least half of their shortest bonds to their own crystal, and are bonded to the other: 1 Ba of BaSiN₂ (from N to O)."]}, "run_times": ["structure search with the learned potential PET-MAD and D3 (272 atoms): 854 s on 16 vCPUs (Intel Xeon).", "r²SCAN+rVV10 potentials and edges of a bulk crystal in our DFT code, 2 runs (16 to 24 atoms): 5 to 6 s each on 16 vCPUs (AMD EPYC).", "HSE06 band edges of a bulk crystal in our DFT code (24 atoms): 8 s on 60 vCPUs (AMD EPYC).", "HSE06 band edges of a bulk crystal in our DFT code (16 atoms): 11 s on 16 vCPUs (Intel Xeon).", "r²SCAN+rVV10 relaxation of a slab in our DFT code, 3 runs (128 to 272 atoms): 195 to 2,870 s each on 16 vCPUs (AMD EPYC, Intel Xeon).", "r²SCAN+rVV10 single point of a slab in our DFT code, 3 runs (128 to 272 atoms): 68 to 636 s each on 16 vCPUs (Intel Xeon)."]}